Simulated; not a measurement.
{"series": "The antiphase boundary on (1 1 0) in zinc-blende InAs, by free carriers", "what_changes": "the free carriers", "about": "These values are gathered from the members' own records, and the series may have further members that aren't given here. A pair of members is compared in the methods that have both. The methods disagree on it if two put it in opposite orders, each by more than any stated margin, and it's otherwise too close to tell if one is within that margin. Signs are counted likewise. A percentage is null where the mean size is within the margin. Agreement between methods doesn't show that they're right.", "quantities": [{"quantity": "the fault's energy, in mJ/m²", "methods_and_checks": [{"for": ["10×10²⁰ free electrons per cm³", "2×10²⁰ free electrons per cm³", "2×10²⁰ free holes per cm³", "10×10²⁰ free holes per cm³"], "about": "r²SCAN relaxed a member in the DFT code, with plane waves and PAW, and any other functional is a single point on that structure, scaled to its own volume but for HSE06 and TASK. The carriers have a uniform background of opposite charge in place of dopants, in the neutral crystal's lattice. The smearing weakens their binding, and a deep level can draw only on the carriers of this short cell. Boundaries of this sort haven't been checked against measurements. The effect of strain or of carriers hasn't been checked against measurements."}, {"for": ["none"], "about": "r²SCAN relaxed a member in the DFT code, with plane waves and PAW, and any other functional is a single point on that structure, scaled to its own volume but for HSE06 and TASK. Boundaries of this sort haven't been checked against measurements."}], "members": [{"member": "10×10²⁰ free electrons per cm³", "note": "In HSE06 the DFT code warned of excitonic_instability. That is a numerical caution on a cell with little or no gap, and not a finding.", "r2SCAN": 413.0, "HSE06": 407.0, "PBEsol": 342.0, "LDA": 346.0}, {"member": "2×10²⁰ free electrons per cm³", "note": "In HSE06 the DFT code warned of excitonic_instability and gap_may_close. That is a numerical caution on a cell with little or no gap, and not a finding.", "r2SCAN": 440.0, "HSE06": 434.0, "PBEsol": 362.0, "LDA": 368.0}, {"member": "none", "note": "In HSE06 the DFT code warned of gap_may_close. That is a numerical caution on a cell with little or no gap, and not a finding.", "r2SCAN": 440.0, "HSE06": 434.0, "PBEsol": 363.0, "LDA": 370.0}, {"member": "2×10²⁰ free holes per cm³", "note": "In HSE06 the DFT code warned of excitonic_instability. That is a numerical caution on a cell with little or no gap, and not a finding.", "r2SCAN": 416.0, "HSE06": 405.0, "PBEsol": 343.0, "LDA": 351.0}, {"member": "10×10²⁰ free holes per cm³", "note": "In HSE06 the DFT code warned of excitonic_instability. That is a numerical caution on a cell with little or no gap, and not a finding.", "r2SCAN": 344.0, "HSE06": 321.0, "PBEsol": 284.0, "LDA": 294.0}], "agreement": {"margin": 2.0, "all methods": {"on_each_member's_sign": {"agree": 5, "disagree": 0}, "on_each_pair's_order": {"agree": 8, "disagree": 0, "too_close_to_tell": 2}}, "HSE06 against r2SCAN": {"on_each_member's_sign": {"agree": 5, "disagree": 0}, "on_each_pair's_order": {"agree": 8, "disagree": 0, "too_close_to_tell": 2}, "mean_difference": -10.4, "mean_absolute_difference_as_percent_of_the_mean_size": 2.5, "mean_absolute_difference_in_changes_between_members_as_percent_of_their_mean_size": 17.8}, "PBEsol against r2SCAN": {"on_each_member's_sign": {"agree": 5, "disagree": 0}, "on_each_pair's_order": {"agree": 8, "disagree": 0, "too_close_to_tell": 2}, "mean_difference": -71.8, "mean_absolute_difference_as_percent_of_the_mean_size": 17.5, "mean_absolute_difference_in_changes_between_members_as_percent_of_their_mean_size": 19.2}, "LDA against r2SCAN": {"on_each_member's_sign": {"agree": 5, "disagree": 0}, "on_each_pair's_order": {"agree": 9, "disagree": 0, "too_close_to_tell": 1}, "mean_difference": -64.8, "mean_absolute_difference_as_percent_of_the_mean_size": 15.8, "mean_absolute_difference_in_changes_between_members_as_percent_of_their_mean_size": 22.4}}}]}